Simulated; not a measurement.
{"material": "P6₄22 TaSi₂(10-10) on I-42d AgInS₂(110)", "family": "metals on semiconductors and insulators", "design": {"substrate": "AgInS2", "film": "TaSi2", "fit": 1}, "method": "One abrupt interface between two stoichiometric slabs in vacuum, at 0 K, with the film strained to the substrate. Indices are on the axes of each space group's standard setting. Each crystal was relaxed beforehand in r²SCAN+rVV10 in VASP. The learned potential PET-MAD ranked its faces and endings, and with D3 chose the arrangement, and but for magnetic metals and some other magnets set the film's thinning and inner displacements and each slab's far face, which DFT holds as they are. r²SCAN+rVV10 in our DFT code (PAW, 480 eV, dipole correction) relaxed up to 6 Å on each side of the interface, and the same atoms of each slab alone, for up to three pairs of endings. The values are those of the pair with the highest work of separation less the cost of its two cuts, which is the potential's less what the bare slabs gain in DFT. Band edges are those of the unstrained bulk crystals in HSE06, plus any spin–orbit shift from r²SCAN in VASP, lined up by the atoms' potentials in each slab's middle, and followed to the interface along any field there.", "check_against_measurements": {"summary": "The barriers were compared with published measurements on 249 pairs, whatever face was measured and with a pair's two barriers related by its measured gap, and were 0.45 eV off for electrons and 0.53 for holes (root mean square), with the largest misses on wide gaps. Their differences between two substrates under one metal beat predicting none, though for electrons only narrowly without the gaps of over 5 eV, but those between two metals on one substrate didn't: they were 0.44 eV off against 0.38, though 70% of those measured at 0.2 eV or more had the right sign. The works were compared with those of 62 pairs, mostly from liquid drops on ceramics or glass and then raised by 28% (the median by which the solid metals' calculated surface energies exceed their liquids' measured surface tensions), and were 0.76 J/m² too high on average, most of all on nitrides, SiC and diamond, and their differences were worse than predicting none (1.04 against 0.54 J/m²). The dipole is unchecked. Where two metals' barriers were calculated to differ by 0.65 eV or more, the measured difference was typically a third of that, so a ranking of metals is the calculation's, and may not hold in real contacts. The 25 electron barriers that were calculated at 0.6 eV or less, with 1.5 eV or more for holes, were 0.5 eV too low on average. About a fifth of the library was added after this comparison: most of its magnets, ordered alloys and semimetals, every crystal of over 24 atoms, and those with Pr, Nd or a noble gas. Eleven electron barriers with those metals, seven of them Cr's, were then 0.77 eV off, or 0.43 without Cr on BN, which was 2.2 eV too low. Three more were stopped unfinished.", "properties": {"electron barrier": {"bar": "missed, with an error in a change of substrate of 0.63 eV, against a bar of 0.40 and 1.31 for predicting no change", "least_change_taken_as_resolved": "0.65 eV"}, "hole barrier": {"bar": "missed, with an error in a change of substrate of 0.80 eV, against a bar of 0.40 and 1.71 for predicting no change", "least_change_taken_as_resolved": "0.8 eV"}}, "failed": {"a barrier's change between two metals on one substrate": "an error of 0.44 eV, against a bar of 0.40 and 0.38 for predicting no change", "work of separation": "an error in a change of 1.04 J/m², against a bar of 0.45 and 0.54 for predicting no change"}}, "known_limit": "Against measurements of liquid metals on crystals with a gap, this method's works of separation did worse than predicting no change. They are those of ideal, clean faces, and can be many times the measured ones, above all on diamond, SiC and nitrides. Our DFT code often warns that a k-mesh, which is shifted off Γ, lacks the crystal's symmetry. For 107 bulk crystals with that warning, the HSE06 gaps were within 0.1 eV of VASP's. Its effect on the slabs is untested.", "warnings": ["Nothing tests how far the two crystals would react in time, or whether this interface could be grown. Other faces, endings or oxygen contents can give very different values."], "caution": "Some of these results are doubtful; see the notes after them.", "substrate": {"formula": "AgInS2", "space_group": "I-42d", "lattice_lengths_A": [5.877, 5.877, 11.228], "face": "(110)", "cells_in_the_ending": 1, "outer_planes_before_relaxing": "AgInS₂, AgInS₂ at 2.1 Å", "on_the_relaxed_bare_face": "each element's outermost atom lies at a depth of 0.0 Å for S, 1.0 Å for In and 1.0 Å for Ag", "hse06_gap_eV": 1.45, "r2scan_rvv10_gap_without_spin_orbit_coupling_eV": 0.78, "spin_orbit_coupling_included": true, "bare_ionisation_energy_eV": 6.35, "bare_electron_affinity_eV": 4.9}, "film": {"formula": "TaSi2", "space_group": "P6_422", "lattice_lengths_A": [4.767, 4.767, 6.553], "face": "(10-10)", "cells_in_the_ending": 1, "outer_planes_before_relaxing": "Ta, Si₂ at 0.7 Å, Si at 1.3 Å, Ta₂ at 2.1 Å", "on_the_relaxed_bare_face": "each element's outermost atom lies at a depth of 0.0 Å for Ta and 0.5 Å for Si", "note": "The lattice lengths are the unstrained crystal's, and the bare levels the strained film's.", "bare_work_function_eV": 3.68}, "fit": "3 cells of TaSi₂(10-10) on 2 of AgInS₂(110), with [1-21-3] along [1-10], in 93.3 Å² and 169 atoms; the film is strained by +2.9% and −3.2% in the plane and +0.1% along its normal", "values": {"electron_barrier_eV": 0.12, "hole_barrier_eV": 1.33, "work_of_separation_J_per_m2": 1.73, "shortest_distance_across_A": 2.29, "interface_dipole_eV": -1.34}, "standard_errors": {"electron_barrier_eV": 0.2, "hole_barrier_eV": 0.2, "interface_dipole_eV": 0.2}, "definitions": {"electron_barrier_eV": "The substrate's conduction edge less the Fermi level.", "hole_barrier_eV": "The Fermi level less the substrate's valence edge.", "work_of_separation_J_per_m2": "The energy to part the interface into two relaxed slabs, with the film still strained.", "shortest_distance_across_A": "The shortest distance between an atom of the substrate and one of the film.", "interface_dipole_eV": "How far joining raises the film's levels against the substrate's, from where a common vacuum level puts them.", "standard_errors": "Rough allowances for tied endings, a field in a slab, charge in r²SCAN's bands or a semimetal's gap on the k-mesh. They aren't statistical, and leave out the method's own error."}, "search": ["the learned potential PET-MAD, with D3's dispersion, relaxed 32 placings of 2 pairs of endings, and has a work of separation of 1.88 J/m² for this one", "AgInS₂ ends, before relaxing and in one cell of its face, in AgInS₂, AgInS₂ at 2.1 Å", "TaSi₂ ends, before relaxing and in one cell of its face, in Ta, Si₂ at 0.7 Å, Si at 1.3 Å, Ta₂ at 2.1 Å", "TaSi₂ is chiral, and the search may have laid it in either hand"], "other_endings": ["in the same DFT with TaSi₂ ending in Si₂, Si at 0.7 Å, Ta₂ at 1.4 Å, Si at 2.2 Å, which ranks 0.42 J/m² behind: electron barrier 0.05 eV, hole barrier 1.40 eV, dipole −0.45 eV and work of separation 1.23 J/m², with a bare work function of 4.50 eV for TaSi₂ and Si–S nearest across (its joined cell's furthest atom, of Ag, moved 1.03 Å; less sure, for charge in r²SCAN's own bands)"], "bonding": "shortest distance across 2.29 Å (Ta–S, the film's atom first); contacts within 1.17 times their covalent radii and 0.7 Å of both atoms' shortest: Ta–S 5.4 per nm² at 2.29–2.76 Å, Si–S 1.1 per nm² at 2.29 Å, Si–Ag 4.3 per nm² at 2.51–2.93 Å, Si–In 3.2 per nm² at 2.80–2.87 Å, Ta–In 3.2 per nm² at 2.93–3.27 Å, Ta–Ag 3.2 per nm² at 2.96–3.06 Å", "structure": {"cell_A": [[4.945, 6.68, 0.0], [-9.025, 6.68, 0.0], [0.0, 0.0, 48.0]], "symbols": "S Ag In S S Ag In S S Ag In S S Ag In S S Ag In S S Ag In S S Ag In S S Ag In S S Ag In S S Ag In S S Ag In S S Ag In S S Ag In S S Ag In S S Ag In S S Ag In S S Ag In S S Ag In S S Ag In S S Ag In S S Ag In S S Ag In S Si Si Si Ta Ta Si Si Si Ta Si Si Si Ta Ta Si Si Si Ta Si Si Si Ta Ta Si Si Si Ta Si Si Si Ta Ta Si Si Si Ta Si Si Si Ta Ta Si Si Si Ta Si Si Si Ta Ta Si Si Si Ta Si Si Si Ta Ta Si Si Si Ta Si Si Si Ta Ta Si Si Si Ta Si Si Si Ta Ta Si Si Si Ta", "substrate_atoms": 88, "positions_from_the_learned_potential_A": [[-6.69, 7.44, 7.02], [-6.33, 9.62, 8.07], [-1.61, 6.46, 8.03], [-4.12, 10.8, 7.53], [-3.26, 7.44, 9.54], [-5.82, 6.83, 9.29], [-3.05, 9.9, 9.55], [1.25, 4.23, 9.66], [-4.2, 10.78, 11.58], [-2.02, 6.64, 11.65], [2.47, 3.36, 11.63], [-6.62, 7.55, 11.64], [1.37, 4.21, 13.66], [-3.06, 10.02, 13.7], [-5.53, 6.68, 13.7], [-3.19, 7.48, 13.75], [-6.69, 7.48, 15.74], [2.47, 3.34, 15.78], [-2.04, 6.68, 15.78], [-4.16, 10.89, 15.82], [-3.14, 7.55, 17.82], [-5.53, 6.68, 17.86], [-3.06, 10.02, 17.86], [1.32, 4.14, 17.9], [-4.21, 10.82, 19.9], [-2.04, 6.68, 19.94], [2.47, 3.34, 19.94], [-6.64, 7.55, 19.98], [1.37, 4.21, 21.97], [-3.06, 10.02, 22.02], [-5.53, 6.68, 22.02], [-3.19, 7.48, 22.06], [-6.71, 7.65, 24.02], [2.25, 3.56, 24.4], [-2.12, 6.72, 24.14], [-4.27, 10.91, 24.14], [-3.22, 7.69, 26.13], [-5.72, 6.92, 26.36], [-2.67, 10.13, 25.85], [1.36, 4.02, 26.89], [-3.0, 10.84, 28.19], [-0.66, 1.11, 28.58], [3.58, 5.01, 28.48], [-7.01, 7.76, 28.29], [0.29, 7.44, 7.02], [0.65, 9.62, 8.07], [-8.59, 6.46, 8.03], [-2.08, 4.12, 7.53], [3.72, 7.44, 9.54], [1.16, 6.83, 9.29], [-1.01, 3.22, 9.55], [-0.79, 10.91, 9.66], [-2.16, 4.1, 11.58], [-4.05, 13.32, 11.65], [-4.51, 3.36, 11.63], [0.36, 7.55, 11.64], [-5.62, 4.21, 13.66], [-1.02, 3.34, 13.7], [1.45, 6.68, 13.7], [3.79, 7.48, 13.75], [0.3, 7.48, 15.74], [-4.51, 3.34, 15.78], [4.94, 6.68, 15.78], [-2.12, 4.21, 15.82], [-1.1, 0.87, 17.82], [1.45, 6.68, 17.86], [-1.02, 3.34, 17.86], [-0.72, 10.82, 17.9], [-2.17, 4.14, 19.9], [-0.0, 0.0, 19.94], [0.43, 10.02, 19.94], [0.35, 7.55, 19.98], [-5.62, 4.21, 21.97], [-1.02, 3.34, 22.02], [1.45, 6.68, 22.02], [3.79, 7.48, 22.06], [0.3, 7.32, 24.08], [0.71, 9.72, 23.77], [-8.96, 6.69, 24.06], [-2.05, 4.26, 24.09], [-1.17, 0.9, 26.05], [1.52, 6.36, 26.11], [-0.84, 3.36, 26.0], [-5.41, 4.51, 25.54], [-2.08, 4.19, 28.02], [-2.49, 6.74, 28.46], [-4.7, 4.06, 27.89], [0.12, 8.17, 27.38], [2.21, 7.29, 40.98], [-3.77, 12.95, 40.98], [1.26, 3.43, 40.45], [3.05, 5.23, 39.79], [-0.54, 1.65, 39.79], [-7.09, 7.89, 39.12], [-3.95, 12.81, 38.37], [2.37, 7.43, 38.37], [-6.41, 5.67, 37.71], [3.0, 5.31, 37.1], [-0.49, 1.57, 37.09], [-7.09, 7.89, 36.44], [2.35, 7.51, 35.71], [-3.92, 12.73, 35.71], [-6.41, 5.66, 34.96], [-0.53, 1.66, 34.3], [3.03, 5.23, 34.32], [-7.09, 7.89, 33.68], [2.34, 7.54, 33.0], [-3.92, 12.7, 33.06], [1.24, 3.43, 32.31], [3.0, 5.27, 31.64], [-0.51, 1.63, 31.58], [-7.05, 7.89, 30.91], [-3.86, 12.78, 30.51], [2.34, 7.53, 30.29], [-6.51, 5.69, 29.57], [-4.1, 5.07, 40.98], [-1.05, 4.04, 40.98], [-0.1, 7.89, 40.45], [-3.25, 3.0, 39.79], [-1.9, 6.11, 39.79], [0.57, 5.66, 39.12], [-1.23, 3.9, 38.37], [-3.93, 5.2, 38.37], [1.25, 3.44, 37.71], [-3.31, 3.08, 37.1], [-1.85, 6.02, 37.09], [0.58, 5.66, 36.44], [-3.95, 5.29, 35.71], [-1.21, 3.82, 35.71], [1.25, 3.44, 34.94], [-1.88, 6.1, 34.3], [-3.26, 2.99, 34.29], [0.57, 5.66, 33.62], [-3.96, 5.32, 33.02], [-1.18, 3.8, 32.98], [-0.09, 7.89, 32.38], [-3.29, 3.06, 31.62], [-1.85, 6.05, 31.57], [0.59, 5.62, 30.54], [-1.17, 3.84, 30.11], [-4.09, 5.3, 30.4], [1.37, 3.28, 29.44], [-5.46, 9.52, 40.98], [-2.41, 8.5, 40.98], [-6.41, 5.66, 40.45], [-4.61, 7.45, 39.79], [-3.26, 10.56, 39.79], [-0.79, 10.12, 39.12], [-2.59, 8.35, 38.37], [-5.29, 9.65, 38.37], [-0.11, 7.89, 37.71], [-4.67, 7.53, 37.1], [-3.2, 10.48, 37.09], [-0.78, 10.12, 36.44], [-5.31, 9.74, 35.71], [-2.57, 8.27, 35.71], [-0.1, 7.89, 34.95], [-3.25, 10.56, 34.31], [-4.63, 7.45, 34.32], [-0.79, 10.12, 33.66], [-5.35, 9.77, 33.05], [-2.53, 8.24, 33.04], [-6.42, 5.67, 32.37], [-4.63, 7.51, 31.68], [-3.24, 10.5, 31.68], [-0.81, 10.13, 30.83], [-2.48, 8.33, 30.38], [-5.38, 9.66, 30.42], [-0.05, 7.95, 29.64]], "relaxed_positions_A": [[-6.69, 7.44, 7.02], [-6.33, 9.62, 8.07], [-1.61, 6.46, 8.03], [-4.12, 10.8, 7.53], [-3.26, 7.44, 9.54], [-5.82, 6.83, 9.29], [-3.05, 9.9, 9.55], [1.25, 4.23, 9.66], [-4.2, 10.78, 11.58], [-2.02, 6.64, 11.65], [2.47, 3.36, 11.63], [-6.62, 7.55, 11.64], [1.37, 4.21, 13.66], [-3.06, 10.02, 13.7], [-5.53, 6.68, 13.7], [-3.19, 7.48, 13.75], [-6.69, 7.48, 15.74], [2.47, 3.34, 15.78], [-2.04, 6.68, 15.78], [-4.16, 10.89, 15.82], [-3.14, 7.55, 17.82], [-5.53, 6.68, 17.86], [-3.06, 10.02, 17.86], [1.32, 4.14, 17.9], [-4.21, 10.82, 19.9], [-2.04, 6.68, 19.94], [2.47, 3.34, 19.94], [-6.64, 7.55, 19.98], [1.37, 4.21, 21.97], [-3.06, 10.02, 22.02], [-5.53, 6.68, 22.02], [-3.19, 7.48, 22.06], [-6.75, 7.68, 23.95], [2.32, 3.57, 24.38], [-2.12, 6.69, 24.14], [-4.22, 10.88, 24.15], [-3.24, 7.68, 26.11], [-5.76, 7.08, 26.25], [-2.66, 10.12, 25.93], [1.38, 3.96, 26.82], [-3.09, 10.81, 28.25], [-0.6, 1.07, 28.6], [3.45, 5.05, 28.49], [-6.99, 7.75, 28.29], [0.29, 7.44, 7.02], [0.65, 9.62, 8.07], [-8.59, 6.46, 8.03], [-2.08, 4.12, 7.53], [3.72, 7.44, 9.54], [1.16, 6.83, 9.29], [-1.01, 3.22, 9.55], [-0.79, 10.91, 9.66], [-2.16, 4.1, 11.58], [-4.05, 13.32, 11.65], [-4.51, 3.36, 11.63], [0.36, 7.55, 11.64], [-5.62, 4.21, 13.66], [-1.02, 3.34, 13.7], [1.45, 6.68, 13.7], [3.79, 7.48, 13.75], [0.3, 7.48, 15.74], [-4.51, 3.34, 15.78], [4.94, 6.68, 15.78], [-2.12, 4.21, 15.82], [-1.1, 0.87, 17.82], [1.45, 6.68, 17.86], [-1.02, 3.34, 17.86], [-0.72, 10.82, 17.9], [-2.17, 4.14, 19.9], [0.0, 0.0, 19.94], [0.43, 10.02, 19.94], [0.35, 7.55, 19.98], [-5.62, 4.21, 21.97], [-1.02, 3.34, 22.02], [1.45, 6.68, 22.02], [3.79, 7.48, 22.06], [0.29, 7.35, 24.07], [0.62, 9.77, 23.88], [-8.97, 6.66, 24.05], [-2.08, 4.23, 24.09], [-1.15, 0.85, 26.04], [1.55, 6.31, 26.06], [-0.85, 3.31, 26.0], [-5.43, 4.57, 25.65], [-2.05, 4.21, 28.02], [-2.46, 6.74, 28.43], [-4.7, 4.0, 27.98], [0.1, 8.13, 27.35], [2.22, 7.3, 41.07], [-3.76, 12.96, 41.06], [1.26, 3.44, 40.53], [3.06, 5.24, 39.88], [-0.53, 1.66, 39.87], [-7.08, 7.9, 39.2], [-3.94, 12.82, 38.45], [2.38, 7.44, 38.46], [-6.4, 5.68, 37.8], [3.01, 5.32, 37.18], [-0.48, 1.58, 37.17], [-7.08, 7.9, 36.52], [2.36, 7.52, 35.79], [-3.92, 12.74, 35.79], [-6.4, 5.67, 35.02], [-0.54, 1.66, 34.35], [3.04, 5.26, 34.38], [-7.09, 7.9, 33.72], [2.33, 7.56, 33.04], [-3.9, 12.7, 33.1], [1.24, 3.44, 32.35], [2.99, 5.27, 31.72], [-0.52, 1.69, 31.6], [-7.07, 7.88, 30.93], [-3.93, 12.78, 30.53], [2.37, 7.58, 30.25], [-6.55, 5.68, 29.67], [-4.09, 5.08, 41.07], [-1.04, 4.05, 41.06], [-0.1, 7.9, 40.53], [-3.25, 3.01, 39.88], [-1.89, 6.12, 39.87], [0.58, 5.67, 39.2], [-1.22, 3.91, 38.45], [-3.92, 5.21, 38.46], [1.26, 3.45, 37.8], [-3.3, 3.09, 37.18], [-1.84, 6.03, 37.17], [0.59, 5.68, 36.52], [-3.94, 5.3, 35.79], [-1.2, 3.83, 35.79], [1.25, 3.45, 35.0], [-1.88, 6.1, 34.37], [-3.25, 3.01, 34.36], [0.58, 5.67, 33.64], [-3.96, 5.33, 33.07], [-1.17, 3.82, 33.05], [-0.09, 7.9, 32.38], [-3.28, 3.1, 31.66], [-1.84, 6.06, 31.62], [0.59, 5.63, 30.6], [-1.16, 3.84, 30.09], [-4.13, 5.33, 30.38], [1.34, 3.27, 29.49], [-5.45, 9.53, 41.07], [-2.4, 8.51, 41.06], [-6.4, 5.67, 40.53], [-4.61, 7.46, 39.88], [-3.25, 10.57, 39.87], [-0.78, 10.13, 39.2], [-2.58, 8.36, 38.45], [-5.28, 9.66, 38.46], [-0.1, 7.9, 37.8], [-4.66, 7.54, 37.18], [-3.2, 10.49, 37.17], [-0.77, 10.13, 36.52], [-5.3, 9.75, 35.79], [-2.56, 8.28, 35.79], [-0.09, 7.9, 35.0], [-3.25, 10.56, 34.37], [-4.62, 7.47, 34.38], [-0.78, 10.13, 33.69], [-5.35, 9.78, 33.09], [-2.51, 8.24, 33.07], [-6.41, 5.68, 32.42], [-4.63, 7.52, 31.71], [-3.21, 10.52, 31.7], [-0.78, 10.12, 30.83], [-2.46, 8.31, 30.39], [-5.44, 9.67, 30.49], [-0.04, 7.95, 29.62]], "largest_force_eV_per_A": 0.072}, "notes_on_the_results": {"warnings": ["The Fermi level has reached r²SCAN's own conduction band, whose carriers hold it back, so the barriers are less sure. The edges are read just behind the relaxed atoms.", "The joined cell has rearranged, moving an atom of In in AgInS₂ by 2.0 Å, and another search could end elsewhere."]}, "run_times": ["structure search with the learned potential PET-MAD and D3 (169 atoms): 559 s on 16 vCPUs (AMD EPYC).", "r²SCAN+rVV10 potentials and edges of a bulk crystal in our DFT code (8 atoms): 7 s on 16 vCPUs (AMD EPYC).", "HSE06 band edges of a bulk crystal in our DFT code (8 atoms): 20 s on 16 vCPUs (AMD EPYC).", "r²SCAN+rVV10 relaxation of a slab in our DFT code, 5 runs (81 to 169 atoms): 54 to 1,366 s each on 16 vCPUs (AMD EPYC, Intel Xeon).", "r²SCAN+rVV10 single point of a slab in our DFT code, 2 runs (169 atoms): 228 to 541 s each on 60 vCPUs (Intel Xeon).", "r²SCAN+rVV10 single point of a slab in our DFT code, 3 runs (81 to 88 atoms): 56 to 168 s each on 16 vCPUs (AMD EPYC, Intel Xeon)."]}